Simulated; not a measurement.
{"series": "Paramagnetic pairs with B on a site of Si in 4H-SiC, at the charge -1", "what_changes": "its partner (a small v is a vacancy)", "about": "These values are gathered from the members' own records, and the series may have further members that aren't given here. A pair of members is compared in the methods that have both. The methods disagree on it if two put it in opposite orders, each by more than any stated margin, and it's otherwise too close to tell if one is within that margin. Signs are counted likewise. A percentage is null where the mean size is within the margin. Agreement between methods doesn't show that they're right.", "quantities": [{"quantity": "the principal hyperfine coupling of ¹³C, for the shell and along the axis where it's largest in HSE06, in MHz", "methods_and_checks": ["These are calculated by DFT in VASP, in HSE06, a dielectric-dependent PBE0, r²SCAN and PBEsol, all at HSE06's static structure, with no spin–orbit coupling. Even in the hybrids, a small isotropic part can be off by tens of per cent or more for that reason, as each record's tests on radicals show. Each cell has one k-point. For the same spin density a coupling goes as 1/S. Against measured couplings, HSE06's median error in size was 7% for nuclei other than transition-metal guests' own, which passed our check, and 39% for those, which missed it: d³ and d⁵ ions were too small, and the d⁷ and d⁸ ions of Co, Ni and Cu too large."], "members": [{"member": "Al_Si, S = 1/2", "note": "on the hexagonal site of Si and the quasi-cubic site of Si", "HSE06": 199.0, "DD-PBE0": 186.0, "r²SCAN": 243.0, "PBEsol": 151.0}, {"member": "B_C, S = 1/2", "note": "on the hexagonal site of Si and the quasi-cubic site of C", "HSE06": 24.6, "DD-PBE0": 23.7, "r²SCAN": 31.2, "PBEsol": 21.5}, {"member": "B_Si, S = 1/2", "note": "on the hexagonal site of Si and the hexagonal site of Si", "HSE06": 176.0, "DD-PBE0": 165.0, "r²SCAN": 226.0, "PBEsol": 137.0}, {"member": "Cl_C, S = 1/2", "note": "on the hexagonal site of C and the quasi-cubic site of Si. In PBEsol this coupling differs between the one k-point and a mesh by 30% of the larger.", "HSE06": 36.8, "DD-PBE0": 36.9, "r²SCAN": 40.8, "PBEsol": 37.3}, {"member": "F_i, S = 1/2", "note": "on the quasi-cubic site of Si; never the lowest charge", "HSE06": 186.0, "DD-PBE0": 177.0, "r²SCAN": 240.0, "PBEsol": 158.0}, {"member": "Ga_Si, S = 1/2", "note": "on the hexagonal site of Si and the hexagonal site of Si", "HSE06": 111.0, "DD-PBE0": 98.5, "r²SCAN": 125.0, "PBEsol": 72.8}, {"member": "H_i, S = 1/2", "note": "on the hexagonal site of Si", "HSE06": 36.1, "DD-PBE0": 34.1, "r²SCAN": 37.8, "PBEsol": 28.6}, {"member": "Mg_Si, S = 1", "note": "on the quasi-cubic site of Si and the quasi-cubic site of Si; another state is close", "HSE06": 82.3, "DD-PBE0": 75.6, "r²SCAN": 104.0, "PBEsol": 62.1}, {"member": "Sc_Si, S = 1/2", "note": "on the hexagonal site of Si and the quasi-cubic site of Si", "HSE06": 191.0, "DD-PBE0": 177.0, "r²SCAN": 235.0, "PBEsol": 144.0}, {"member": "V_Si, S = 1/2", "note": "on the hexagonal site of Si and the quasi-cubic site of Si", "HSE06": -23.2, "DD-PBE0": -19.3, "r²SCAN": -19.9, "PBEsol": -14.2}], "agreement": {"margin": 1.0, "all methods": {"on_each_member's_sign": {"agree": 10, "disagree": 0}, "on_each_pair's_order": {"agree": 42, "disagree": 2, "too_close_to_tell": 1}}, "DD-PBE0 against HSE06": {"on_each_member's_sign": {"agree": 10, "disagree": 0}, "on_each_pair's_order": {"agree": 43, "disagree": 0, "too_close_to_tell": 2}, "mean_difference": -6.51, "mean_absolute_difference_as_percent_of_the_mean_size": 6.9, "mean_absolute_difference_in_changes_between_members_as_percent_of_their_mean_size": 7.8}, "r²SCAN against HSE06": {"on_each_member's_sign": {"agree": 10, "disagree": 0}, "on_each_pair's_order": {"agree": 43, "disagree": 1, "too_close_to_tell": 1}, "mean_difference": 24.3, "mean_absolute_difference_as_percent_of_the_mean_size": 22.8, "mean_absolute_difference_in_changes_between_members_as_percent_of_their_mean_size": 25.6}, "PBEsol against HSE06": {"on_each_member's_sign": {"agree": 10, "disagree": 0}, "on_each_pair's_order": {"agree": 42, "disagree": 2, "too_close_to_tell": 1}, "mean_difference": -22.1, "mean_absolute_difference_as_percent_of_the_mean_size": 22.6, "mean_absolute_difference_in_changes_between_members_as_percent_of_their_mean_size": 25.8}}}, {"quantity": "the principal hyperfine coupling of ²⁹Si, for the shell and along the axis where it's largest in HSE06, in MHz", "methods_and_checks": ["These are calculated by DFT in VASP, in HSE06, a dielectric-dependent PBE0, r²SCAN and PBEsol, all at HSE06's static structure, with no spin–orbit coupling. Even in the hybrids, a small isotropic part can be off by tens of per cent or more for that reason, as each record's tests on radicals show. Each cell has one k-point. For the same spin density a coupling goes as 1/S. Against measured couplings, HSE06's median error in size was 7% for nuclei other than transition-metal guests' own, which passed our check, and 39% for those, which missed it: d³ and d⁵ ions were too small, and the d⁷ and d⁸ ions of Co, Ni and Cu too large."], "members": [{"member": "Al_Si, S = 1/2", "note": "on the hexagonal site of Si and the quasi-cubic site of Si", "HSE06": 29.5, "DD-PBE0": 26.4, "r²SCAN": 28.7, "PBEsol": 19.7}, {"member": "B_C, S = 1/2", "note": "on the hexagonal site of Si and the quasi-cubic site of C. In PBEsol this coupling differs between the one k-point and a mesh by 22% of the larger.", "HSE06": -29.8, "DD-PBE0": -29.5, "r²SCAN": -32.0, "PBEsol": -28.9}, {"member": "B_Si, S = 1/2", "note": "on the hexagonal site of Si and the hexagonal site of Si", "HSE06": 29.8, "DD-PBE0": 26.7, "r²SCAN": 28.7, "PBEsol": 20.7}, {"member": "Cl_C, S = 1/2", "note": "on the hexagonal site of C and the quasi-cubic site of Si", "HSE06": -191.0, "DD-PBE0": -182.0, "r²SCAN": -205.0, "PBEsol": -166.0}, {"member": "F_i, S = 1/2", "note": "on the quasi-cubic site of Si; never the lowest charge", "HSE06": -34.8, "DD-PBE0": -35.5, "r²SCAN": -38.4, "PBEsol": -37.2}, {"member": "Ga_Si, S = 1/2", "note": "on the hexagonal site of Si and the hexagonal site of Si. In PBEsol this coupling differs between the one k-point and a mesh by 12% of the larger.", "HSE06": 26.6, "DD-PBE0": 22.7, "r²SCAN": 23.1, "PBEsol": 14.1}, {"member": "H_i, S = 1/2", "note": "on the hexagonal site of Si", "HSE06": -30.5, "DD-PBE0": -30.4, "r²SCAN": -30.1}, {"member": "Mg_Si, S = 1", "note": "on the quasi-cubic site of Si and the quasi-cubic site of Si; another state is close. In PBEsol this coupling differs between the one k-point and a mesh by 21% of the larger.", "HSE06": 17.6, "DD-PBE0": 16.1, "r²SCAN": 16.8, "PBEsol": 12.6}, {"member": "Sc_Si, S = 1/2", "note": "on the hexagonal site of Si and the quasi-cubic site of Si", "HSE06": 30.9, "DD-PBE0": 27.5, "r²SCAN": 29.2, "PBEsol": 19.2}, {"member": "V_Si, S = 1/2", "note": "on the hexagonal site of Si and the quasi-cubic site of Si. In PBEsol this coupling differs between the one k-point and a mesh by 22% of the larger.", "HSE06": -36.8, "DD-PBE0": -40.2, "r²SCAN": -44.1, "PBEsol": -52.2}]}]}